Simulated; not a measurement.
{"series": "The size of Ir on a site of Ga in crystals with a gap, at the charge +2", "what_changes": "the host", "about": "These values are gathered from the members' own records, and the series may have further members that aren't given here. A pair of members is compared in the methods that have both. The methods disagree on it if two put it in opposite orders, each by more than any stated margin, and it's otherwise too close to tell if one is within that margin. Signs are counted likewise. A percentage is null where the mean size is within the margin. Agreement between methods doesn't show that they're right.", "quantities": [{"quantity": "the relaxation volume with the Fermi level tied to the conduction band's edge, in Å³", "methods_and_checks": ["Plane-wave PAW DFT, from supercells' stresses, with each method on its own lattice. Against measurements, and as a share of their mean size, HSE06 missed the volumes of 12 dopants in Si, Ge, GaAs and diamond by 20% on average, the pressure shifts of 16 levels in Si, Ge, GaAs and InP by 19%, and the traceless dipoles of 6 defects in Si and diamond by 26%, with every clear sign right. Most of those levels' shifts are largely the band's own. No other host was checked, and so no oxide or nitride."], "members": [{"member": "In0.5Ga0.5As ordered in (001) planes", "HSE06": 33.9, "DD-r²SCAN": 32.8, "r²SCAN": 31.8}, {"member": "crystalline InGaZnO4 with Ga and Zn ordered", "HSE06": 17.5, "DD-r²SCAN": 17.2, "r²SCAN": 16.8}, {"member": "wurtzite GaN", "HSE06": 17.3, "DD-r²SCAN": 17.0, "r²SCAN": 17.0}, {"member": "β-Ga2O3", "HSE06": 17.9, "DD-r²SCAN": 17.5, "r²SCAN": 17.6}], "agreement": {"margin": 0.7, "all methods": {"on_each_member's_sign": {"agree": 4, "disagree": 0}, "on_each_pair's_order": {"agree": 3, "disagree": 0, "too_close_to_tell": 3}}, "DD-r²SCAN against HSE06": {"on_each_member's_sign": {"agree": 4, "disagree": 0}, "on_each_pair's_order": {"agree": 3, "disagree": 0, "too_close_to_tell": 3}, "mean_difference": -0.525, "mean_absolute_difference_as_percent_of_the_mean_size": 2.4, "mean_absolute_difference_in_changes_between_members_as_percent_of_their_mean_size": 5.0}, "r²SCAN against HSE06": {"on_each_member's_sign": {"agree": 4, "disagree": 0}, "on_each_pair's_order": {"agree": 3, "disagree": 0, "too_close_to_tell": 3}, "mean_difference": -0.85, "mean_absolute_difference_as_percent_of_the_mean_size": 3.9, "mean_absolute_difference_in_changes_between_members_as_percent_of_their_mean_size": 11.6}}}]}